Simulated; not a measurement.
{"formula": "Sc3TaO7", "space_group": "C222_1", "property": "elastic stiffness", "method": {"name": "r²SCAN, from the stresses under small strains with the atoms relaxed, at 0 K", "program": "dft", "known_error": "In our tests of r²SCAN on semiconductors and insulators without moments, the bulk modulus was typically 6% from the measured one (167 crystals), and the shear modulus 4%, mostly too high (57)."}, "notes": ["The values leave out spin–orbit coupling.", "The remaining notes are on the crystal's structure and ground state.", "In a wide-gap oxide of Ti, V, Nb, Ta, Mo or W, the gap in r²SCAN is typically 0 to 15% below the measured edge of absorption, by our tests."], "caution": "Some of these results are doubtful; see the notes after them.", "structure": {"cell": {"a": 7.227, "b": 10.016, "c": 7.079}, "sites": [["Sc", "4a", 0.0466, 0, 0], ["Sc", "8c", 0.2302, 0.2649, 0.2396], ["Ta", "4a", 0.5034, 0, 0], ["O", "4b", 0, 0.1453, 0.25], ["O", "4b", 0, 0.417, 0.25], ["O", "4b", 0, 0.8743, 0.25], ["O", "8c", 0.1805, 0.367, 0.943], ["O", "8c", 0.2148, 0.3749, 0.5269]], "relaxed_in": "r²SCAN", "starting_structure": "a guess, made by putting other elements into another crystal's structure, and relaxing or resizing it with learned potentials"}, "values": {"bulk_modulus_GPa": null, "shear_modulus_GPa": null, "young_modulus_GPa": null, "poisson_ratio": null, "elastically_stable": null, "elastic_constants_GPa": null, "density_g_per_cm3": 5.55}, "ground_state": {"method": "r²SCAN", "program": "dft", "energy_above_hull_meV_per_atom": 95, "magnetic_order": "none"}, "notes_on_the_results": {"notes": ["A strain of about 1% moves atoms by up to 0.18 Å, too far for the stresses to be taken as linear in it, so there are no reliable elastic constants. The crystal is very soft along that motion, or unstable. Atoms of the site Sc1, counting that element's sites in the structure's order, move furthest, one of them roughly along [011], under the strain ε₃ = +1%, ε₆ = −1.5% (x along a and y in the plane of a and b).", "A linear fit to the stresses all the same gives, in GPa, C₁₁ = 227, C₁₂ = 79.9, C₁₃ = 122, C₂₂ = 340, C₂₃ = 70.7, C₃₃ = 254, C₄₄ = 79.1, C₅₅ = 116, C₆₆ = 71.4 (atoms relaxed under strains of about 1%, x along a and y in the plane of a and b). Hill's mean of those gives a bulk modulus of 151 GPa and a shear modulus of 86.3 GPa. These numbers may be far off, and don't count as results.", "The remaining notes are on the crystal's structure and ground state.", "Learned potentials relaxed some other structures of this formula and put them higher, and DFT didn't calculate them, so one may still be lower."]}, "run_times": {"this_property": ["r²SCAN relaxation in a fixed cell for the elastic constants, 6 runs (22 atoms, 72 k-points): from 23 s (6 steps) to 42 s (9 steps) on 16 vCPUs (AMD EPYC), summing to 3.1 min."]}}